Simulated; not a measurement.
{"formula": "Ag2SiTe3", "space_group": "Cc", "property": "band gap", "method": {"name": "HSE06, without phonons or spin–orbit coupling, but for the values that name the coupling", "program": "dft", "known_error": "In our tests on 80 compounds of Cu or Ag, HSE06 missed the measured gap by 0.35 eV on average, and was usually too narrow."}, "notes": ["The change that spin–orbit coupling makes to the gap is from HSE06 made self-consistent with it."], "structure": {"cell": {"a": 7.431, "b": 13.48, "c": 7.399, "beta": 105.87}, "sites": [["Ag", "4a", 0, 0.0958, 0], ["Ag", "4a", 0.0325, 0.2654, 0.5385], ["Si", "4a", 0.0421, 0.42, 0.0421], ["Te", "4a", 0.3884, 0.4161, 0.1143], ["Te", "4a", 0.3988, 0.0695, 0.1777], ["Te", "4a", 0.4135, 0.2321, 0.6507]], "relaxed_in": "r²SCAN+rVV10", "starting_structure": "a guess, made by putting other elements into another crystal's structure, and relaxing or resizing it with learned potentials"}, "values": {"band_gap_eV": 1.11, "gap_type": "direct", "valence_top_at": "Γ", "conduction_bottom_at": "Γ", "least_direct_gap_eV": 1.11, "band_gap_with_spin_orbit_eV": 0.93, "least_direct_gap_with_spin_orbit_eV": 0.93}, "ground_state": {"method": "r²SCAN+rVV10", "program": "dft", "energy_above_hull_meV_per_atom": 21, "band_gap_eV": 0.71, "band_gap_with_spin_orbit_eV": 0.56, "magnetic_order": "none"}, "notes_on_the_results": {"notes": ["The remaining notes are on the crystal's structure and ground state.", "Another structure of this formula, one built by analogy with a form of Ag₂SiS₃, in space group P2_1/c, lies 6 meV per atom below the crystal."]}, "run_times": {"this_property": ["HSE06 single point with band energies, 2 runs (12 atoms): 30 s (12 k-points, bands at 1 k-point) and 71 s (45 k-points, bands at 4 k-points) on 16 vCPUs (AMD EPYC).", "HSE06 single point (12 atoms, 45 k-points): 3.1 min on 16 vCPUs (AMD EPYC).", "HSE06+SOC single point with band energies (12 atoms, 12 k-points, bands at 1 k-point): 1.8 min on 32 vCPUs (AMD EPYC).", "Together these used 2.2 vCPU-hours."]}}